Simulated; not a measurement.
{"formula": "Li3Lu(BO3)2", "space_group": "P2_1/c", "property": "effective masses", "method": {"name": "r²SCAN without spin–orbit coupling or phonons, as the bare bands' conductivity masses, averaged over each edge's carriers at 300 K", "program": "The DFT code and BoltzTraP2 26.3.1", "known_error": "In our tests against HSE06 with spin–orbit coupling, r²SCAN's mean masses were 8% off for the electrons of 12 semiconductors and 13% off for the holes of nine, which were mostly too light."}, "notes": ["A carrier's mass is the harmonic mean over directions.", "The distance to the next band is the least at one k-point, among the states within 0.1 eV of the edge.", "r²SCAN puts lutetium's filled 4f level too high, so it may form the valence top here or mix into it, where a real crystal's doesn't.", "Coordinates of k are in the reciprocal axes of the conventional cell.", "The remaining notes are on the crystal's structure and ground state.", "The gap in r²SCAN is typically 20 to 30% too narrow, by our tests."], "values": {"electron_mass_mₑ": 0.62, "electron_masses_by_direction_mₑ": {"along b": 0.54, "at 9° from the normal to the ab plane": 0.59, "at 9° from a": 0.77}, "electron_density_of_states_mass_mₑ": 0.62, "effective_density_of_conduction_states_at_300_K_per_cm3": 1.2e+19, "conduction_bottom_at": "Γ", "distance_to_the_next_conduction_band_eV": 0.99, "hole_mass_mₑ": 2.8, "hole_masses_by_direction_mₑ": {"at 5° from a": 1.6, "at 5° from the normal to the ab plane": 3.3, "along b": 6.1}, "hole_density_of_states_mass_mₑ": 5.0, "effective_density_of_valence_states_at_300_K_per_cm3": 2.8e+20, "valence_top_at": "zone-boundary point k = (0.5, 0, 0)", "distance_to_the_next_valence_band_eV": 0.0}, "structure": {"cell": {"a": 4.788, "b": 6.111, "c": 9.512, "beta": 118.99}, "sites": [["Li", "2a", 0, 0, 0], ["Li", "4e", 0.3137, 0.2488, 0.7953], ["Lu", "2c", 0, 0, 0.5], ["B", "4e", 0.3903, 0.684, 0.3772], ["O", "4e", 0.1162, 0.7255, 0.3852], ["O", "4e", 0.3181, 0.2446, 0.9954], ["O", "4e", 0.3834, 0.578, 0.247]], "relaxed_in": "r²SCAN", "starting_structure": "a guess, made by putting other elements into another crystal's structure, and relaxing or resizing it with learned potentials"}, "ground_state": {"method": "r²SCAN", "program": "dft", "energy_above_hull_meV_per_atom": 7, "magnetic_order": "none"}, "run_times": {"this_property": ["r²SCAN single point with band energies, 5 runs (24 atoms, 40 k-points): from 13 s (bands at 73 k-points) to 26 s (bands at 261 k-points) on 16 vCPUs (Intel Xeon), summing to 93 s.", "r²SCAN single point with band energies, 2 runs (24 atoms, 40 k-points): 14 s (bands at 1 k-point) and 16 s (bands at 16 k-points) on 4 vCPUs (Intel Xeon).", "BoltzTraP2, band interpolation and Boltzmann transport (24 atoms, 5 bands, 601 irreducible k-points): 21 s on 4 vCPUs (AMD EPYC).", "Together these used 28 vCPU-minutes."]}}